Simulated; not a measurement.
{"material": "P4/nmm SnO(001) on P6₃/mmc Zr₂N₂S(0001)", "family": "junctions of semiconductors and insulators", "design": {"substrate": "Zr2N2S", "film": "SnO", "fit": 1}, "method": "One abrupt interface between two stoichiometric slabs in vacuum, at 0 K, with the film strained to the substrate. Indices are on the axes of each space group's standard setting. Each crystal was relaxed beforehand in r²SCAN+rVV10 in VASP. The learned potential PET-MAD ranked its faces and endings, and with D3 chose the arrangement, and but for magnetic metals and some other magnets set the film's thinning and inner displacements and each slab's far face, which DFT holds as they are. r²SCAN+rVV10 in our DFT code (PAW, 480 eV, dipole correction) relaxed up to 6 Å on each side of the interface, and the same atoms of each slab alone, for up to three pairs of endings. The values are those of the pair with the highest work of separation less the cost of its two cuts, which is the potential's less what the bare slabs gain in DFT. Band edges are those of the unstrained bulk crystals in HSE06, plus any spin–orbit shift from r²SCAN in VASP, lined up by the atoms' potentials in each slab's middle, and followed to the interface along any field there.", "check_against_measurements": {"summary": "The valence offsets were compared with published measurements on 103 pairs, whatever face was measured, and the conduction offsets on 40, many of them derived from measured gaps. They were 0.91 and 0.93 eV off (root mean square). Half of the valence offsets were within 0.38 eV, but 19 missed by over 1 eV, and the worst by 3.9 eV. Sorted afterwards, those with a face that is said to be made neutral by a partly filled plane, or with a warning of a field, did no better than predicting no change, and those with a gap of over 6 eV were about 1.2 eV off. The work and the dipole are unchecked. About a fifth of the library was added after this comparison: most of its magnets, ordered alloys and semimetals, every crystal of over 24 atoms, and those with Pr, Nd or a noble gas.", "properties": {"valence offset": {"bar": "missed, with a mean error in a change of 0.92 eV, against a bar of 0.35 and 1.76 for predicting no change", "least_change_taken_as_resolved": "0.95 eV"}, "conduction offset": {"bar": "missed, with a mean error in a change of 0.70 eV, against a bar of 0.35 and 1.42 for predicting no change", "least_change_taken_as_resolved": "0.95 eV"}}}, "warnings": ["Nothing tests how far the two crystals would react in time, or whether this interface could be grown. Other faces, endings or oxygen contents can give very different values."], "caution": "Some of these results are doubtful; see the notes after them.", "substrate": {"formula": "Zr2N2S", "space_group": "P6_3/mmc", "lattice_lengths_A": [3.612, 3.612, 12.842], "face": "(0001)", "cells_in_the_ending": 1, "outer_planes_before_relaxing": "N, Zr at 0.4 Å, S at 2.3 Å", "on_the_relaxed_bare_face": "each element's outermost atom lies at a depth of 0.0 Å for N, 0.5 Å for Zr and 2.4 Å for S", "hse06_gap_eV": 1.43, "r2scan_rvv10_gap_without_spin_orbit_coupling_eV": 0.88, "spin_orbit_coupling_included": true, "bare_ionisation_energy_eV": 5.73, "bare_electron_affinity_eV": 4.3}, "film": {"formula": "SnO", "space_group": "P4/nmm", "lattice_lengths_A": [3.797, 3.797, 4.771], "face": "(001)", "cells_in_the_ending": 1, "outer_planes_before_relaxing": "Sn, O₂ at 1.2 Å, Sn at 2.3 Å", "on_the_relaxed_bare_face": "each element's outermost atom lies at a depth of 0.0 Å for Sn and 1.2 Å for O", "note": "The lattice lengths are the unstrained crystal's, and the bare levels the strained film's.", "hse06_gap_eV": 0.24, "r2scan_rvv10_gap_without_spin_orbit_coupling_eV": -0.01, "spin_orbit_coupling_included": true, "bare_ionisation_energy_eV": 4.4, "bare_electron_affinity_eV": 4.15}, "fit": "5 cells of SnO(001) on 6 of Zr₂N₂S(0001), with [100] along [11-20], in 67.8 Å² and 220 atoms; the film is strained by −1.1% and −4.9% in the plane and +2.6% along its normal", "values": {"valence_offset_eV": 1.04, "conduction_offset_eV": -0.15, "work_of_separation_J_per_m2": 0.29, "shortest_distance_across_A": 3.24, "interface_dipole_eV": -0.3, "alignment": "straddling (type I), with the lower conduction edge in SnO and the higher valence edge in SnO"}, "standard_errors": {}, "definitions": {"valence_offset_eV": "The film's valence edge less the substrate's.", "conduction_offset_eV": "The film's conduction edge less the substrate's.", "work_of_separation_J_per_m2": "The energy to part the interface into two relaxed slabs, with the film still strained.", "shortest_distance_across_A": "The shortest distance between an atom of the substrate and one of the film.", "interface_dipole_eV": "How far joining raises the film's levels against the substrate's, from where a common vacuum level puts them."}, "search": ["the learned potential PET-MAD, with D3's dispersion, relaxed 32 placings, and has a work of separation of 0.32 J/m² for this one", "Zr₂N₂S ends, before relaxing and in one cell of its face, in N, Zr at 0.4 Å, S at 2.3 Å", "SnO ends, before relaxing and in one cell of its face, in Sn, O₂ at 1.2 Å, Sn at 2.3 Å"], "other_endings": [], "bonding": "shortest distance across 3.24 Å (Sn–N, the film's atom first); contacts within 1.17 times their covalent radii and 0.7 Å of both atoms' shortest: Sn–Zr 3.0 per nm² at 3.47–3.59 Å", "structure": {"cell_A": [[3.612, 0.0, 0.0], [0.0, 18.767, 0.0], [0.0, 0.0, 64.0]], "symbols": "N Zr S Zr N N Zr S Zr N N Zr S Zr N N Zr S Zr N N Zr S Zr N N Zr S Zr N N Zr S Zr N N Zr S Zr N N Zr S Zr N N Zr S Zr N N Zr S Zr N N Zr S Zr N N Zr S Zr N N Zr S Zr N N Zr S Zr N N Zr S Zr N N Zr S Zr N N Zr S Zr N N Zr S Zr N N Zr S Zr N N Zr S Zr N N Zr S Zr N N Zr S Zr N N Zr S Zr N Sn O O Sn Sn O O Sn Sn O O Sn Sn O O Sn Sn O O Sn Sn O O Sn Sn O O Sn Sn O O Sn Sn O O Sn Sn O O Sn Sn O O Sn Sn O O Sn Sn O O Sn Sn O O Sn Sn O O Sn Sn O O Sn Sn O O Sn Sn O O Sn Sn O O Sn Sn O O Sn Sn O O Sn Sn O O Sn Sn O O Sn Sn O O Sn Sn O O Sn", "substrate_atoms": 120, "positions_from_the_learned_potential_A": [[1.81, 1.05, 7.36], [0.0, 2.09, 7.9], [0.0, 0.0, 9.78], [3.61, 2.09, 11.67], [1.81, 1.04, 12.11], [0.0, 2.09, 13.85], [1.81, 1.04, 14.29], [0.0, 0.0, 16.19], [1.81, 1.04, 18.08], [0.0, 2.09, 18.53], [1.81, 1.04, 20.27], [0.0, 2.09, 20.72], [0.0, 0.0, 22.61], [0.0, 2.09, 24.5], [1.81, 1.04, 24.95], [0.0, 2.09, 26.69], [1.81, 1.05, 27.11], [0.0, 0.01, 29.0], [1.82, 1.01, 30.9], [0.02, 2.04, 31.43], [0.0, 4.18, 7.36], [1.81, 5.22, 7.9], [1.81, 3.13, 9.78], [1.8, 5.21, 11.67], [3.61, 4.17, 12.11], [1.81, 5.21, 13.85], [3.61, 4.17, 14.29], [1.81, 3.13, 16.19], [3.61, 4.17, 18.08], [1.81, 5.21, 18.53], [3.61, 4.17, 20.27], [1.81, 5.21, 20.72], [1.81, 3.13, 22.61], [1.81, 5.21, 24.5], [3.61, 4.17, 24.95], [1.81, 5.22, 26.7], [0.0, 4.18, 27.12], [1.81, 3.11, 29.05], [3.61, 4.15, 30.91], [1.8, 5.18, 31.45], [1.81, 7.31, 7.36], [0.0, 8.35, 7.9], [0.0, 6.26, 9.78], [3.61, 8.34, 11.67], [1.81, 7.3, 12.11], [0.0, 8.34, 13.85], [1.81, 7.3, 14.29], [0.0, 6.26, 16.19], [1.81, 7.3, 18.08], [0.0, 8.34, 18.53], [1.81, 7.3, 20.27], [0.0, 8.34, 20.72], [0.0, 6.26, 22.61], [0.0, 8.34, 24.5], [1.81, 7.3, 24.95], [0.0, 8.34, 26.7], [1.81, 7.3, 27.14], [3.61, 6.26, 29.09], [1.82, 7.31, 31.0], [0.02, 8.38, 31.46], [0.0, 10.44, 7.36], [1.81, 11.48, 7.9], [1.81, 9.39, 9.78], [1.8, 11.47, 11.67], [3.61, 10.43, 12.11], [1.81, 11.47, 13.85], [3.61, 10.43, 14.29], [1.81, 9.38, 16.19], [3.61, 10.43, 18.08], [1.81, 11.47, 18.53], [3.61, 10.43, 20.27], [1.81, 11.47, 20.72], [1.81, 9.38, 22.61], [1.81, 11.47, 24.5], [3.61, 10.43, 24.95], [1.8, 11.46, 26.68], [3.61, 10.43, 27.12], [1.8, 9.38, 29.06], [3.59, 10.45, 30.88], [1.77, 11.52, 31.37], [1.81, 13.56, 7.36], [0.0, 14.6, 7.9], [0.0, 12.51, 9.78], [3.61, 14.6, 11.67], [1.81, 13.55, 12.11], [3.61, 14.6, 13.85], [1.81, 13.55, 14.29], [0.0, 12.51, 16.19], [1.81, 13.55, 18.08], [3.61, 14.6, 18.53], [1.81, 13.55, 20.27], [3.61, 14.6, 20.72], [0.0, 12.51, 22.61], [3.61, 14.6, 24.5], [1.81, 13.55, 24.95], [0.0, 14.59, 26.67], [1.81, 13.55, 27.11], [3.6, 12.52, 29.01], [1.81, 13.59, 30.87], [0.02, 14.64, 31.34], [0.0, 16.69, 7.36], [1.81, 17.73, 7.9], [1.81, 15.64, 9.78], [1.8, 17.72, 11.67], [0.0, 16.68, 12.11], [1.81, 17.72, 13.85], [0.0, 16.68, 14.29], [1.81, 15.64, 16.19], [0.0, 16.68, 18.08], [1.81, 17.72, 18.53], [0.0, 16.68, 20.27], [1.81, 17.72, 20.72], [1.81, 15.64, 22.61], [1.81, 17.72, 24.5], [0.0, 16.68, 24.95], [1.81, 17.73, 26.68], [0.0, 16.68, 27.09], [1.81, 15.63, 28.96], [0.01, 16.67, 30.76], [1.8, 17.66, 31.34], [0.31, 5.18, 56.64], [0.31, 7.06, 55.47], [2.11, 5.18, 55.39], [2.11, 7.06, 54.25], [0.31, 5.18, 51.6], [0.31, 7.05, 50.44], [2.12, 5.18, 50.37], [2.12, 7.06, 49.22], [0.31, 5.18, 46.7], [0.31, 7.05, 45.55], [2.12, 5.18, 45.48], [2.12, 7.06, 44.32], [0.31, 5.18, 41.81], [0.31, 7.05, 40.65], [2.12, 5.18, 40.58], [2.12, 7.06, 39.43], [0.3, 5.21, 36.77], [0.3, 7.06, 35.57], [2.11, 5.22, 35.52], [2.1, 7.08, 34.39], [0.31, 1.43, 56.64], [0.31, 3.31, 55.47], [2.11, 1.43, 55.39], [2.11, 3.31, 54.25], [0.31, 1.42, 51.6], [0.31, 3.3, 50.44], [2.12, 1.42, 50.37], [2.12, 3.3, 49.22], [0.31, 1.42, 46.7], [0.31, 3.3, 45.55], [2.12, 1.42, 45.48], [2.12, 3.3, 44.32], [0.31, 1.42, 41.81], [0.31, 3.3, 40.65], [2.12, 1.42, 40.58], [2.12, 3.3, 39.43], [0.31, 1.45, 36.89], [0.31, 3.33, 35.71], [2.11, 1.48, 35.73], [2.12, 3.29, 34.45], [0.31, 16.44, 56.64], [0.31, 18.32, 55.47], [2.11, 16.44, 55.39], [2.11, 18.32, 54.25], [0.31, 16.44, 51.6], [0.31, 18.32, 50.44], [2.12, 16.44, 50.37], [2.12, 18.32, 49.22], [0.31, 16.44, 46.7], [0.31, 18.32, 45.55], [2.12, 16.44, 45.48], [2.12, 18.32, 44.32], [0.31, 16.44, 41.81], [0.31, 18.32, 40.65], [2.12, 16.44, 40.58], [2.12, 18.32, 39.43], [0.3, 16.42, 36.58], [0.31, 18.37, 35.63], [2.1, 16.46, 35.3], [2.12, 18.49, 34.39], [0.31, 12.69, 56.64], [0.31, 14.57, 55.47], [2.11, 12.69, 55.39], [2.11, 14.57, 54.25], [0.31, 12.68, 51.6], [0.31, 14.56, 50.44], [2.12, 12.69, 50.37], [2.12, 14.56, 49.22], [0.31, 12.68, 46.7], [0.31, 14.56, 45.55], [2.12, 12.69, 45.48], [2.12, 14.56, 44.32], [0.31, 12.68, 41.81], [0.31, 14.56, 40.65], [2.12, 12.69, 40.58], [2.12, 14.56, 39.43], [0.31, 12.7, 36.72], [0.28, 14.54, 35.45], [2.11, 12.65, 35.49], [2.09, 14.49, 34.24], [0.31, 8.93, 56.64], [0.31, 10.81, 55.47], [2.11, 8.94, 55.39], [2.11, 10.81, 54.25], [0.31, 8.93, 51.6], [0.31, 10.81, 50.44], [2.12, 8.93, 50.37], [2.12, 10.81, 49.22], [0.31, 8.93, 46.7], [0.31, 10.81, 45.55], [2.12, 8.93, 45.48], [2.12, 10.81, 44.32], [0.31, 8.93, 41.81], [0.31, 10.81, 40.65], [2.12, 8.93, 40.58], [2.12, 10.81, 39.43], [0.32, 8.89, 36.85], [0.34, 10.76, 35.72], [2.12, 8.87, 35.65], [2.16, 10.71, 34.45]], "relaxed_positions_A": [[1.81, 1.05, 7.36], [0.0, 2.09, 7.9], [0.0, 0.0, 9.78], [3.61, 2.09, 11.67], [1.81, 1.04, 12.11], [0.0, 2.09, 13.85], [1.81, 1.04, 14.29], [0.0, 0.0, 16.19], [1.81, 1.04, 18.08], [0.0, 2.09, 18.53], [1.81, 1.04, 20.27], [0.0, 2.09, 20.72], [0.0, 0.0, 22.61], [0.0, 2.09, 24.5], [1.81, 1.04, 24.95], [0.0, 2.09, 26.69], [1.81, 1.05, 27.12], [0.0, 0.01, 29.0], [1.82, 1.01, 30.9], [0.03, 2.05, 31.43], [0.0, 4.18, 7.36], [1.81, 5.22, 7.9], [1.81, 3.13, 9.78], [1.8, 5.21, 11.67], [3.61, 4.17, 12.11], [1.81, 5.21, 13.85], [3.61, 4.17, 14.29], [1.81, 3.13, 16.19], [3.61, 4.17, 18.08], [1.81, 5.21, 18.53], [3.61, 4.17, 20.27], [1.81, 5.21, 20.72], [1.81, 3.13, 22.61], [1.81, 5.21, 24.5], [3.61, 4.17, 24.95], [1.81, 5.21, 26.7], [0.0, 4.17, 27.13], [1.81, 3.11, 29.04], [3.62, 4.15, 30.9], [1.8, 5.18, 31.44], [1.81, 7.31, 7.36], [0.0, 8.35, 7.9], [0.0, 6.26, 9.78], [3.61, 8.34, 11.67], [1.81, 7.3, 12.11], [0.0, 8.34, 13.85], [1.81, 7.3, 14.29], [0.0, 6.26, 16.19], [1.81, 7.3, 18.08], [0.0, 8.34, 18.53], [1.81, 7.3, 20.27], [0.0, 8.34, 20.72], [0.0, 6.26, 22.61], [0.0, 8.34, 24.5], [1.81, 7.3, 24.95], [0.0, 8.34, 26.7], [1.81, 7.3, 27.15], [3.62, 6.26, 29.07], [1.82, 7.31, 31.01], [0.03, 8.39, 31.46], [0.0, 10.44, 7.36], [1.81, 11.48, 7.9], [1.81, 9.39, 9.78], [1.8, 11.47, 11.67], [3.61, 10.43, 12.11], [1.81, 11.47, 13.85], [3.61, 10.43, 14.29], [1.81, 9.38, 16.19], [3.61, 10.43, 18.08], [1.81, 11.47, 18.53], [3.61, 10.43, 20.27], [1.81, 11.47, 20.72], [1.81, 9.38, 22.61], [1.81, 11.47, 24.5], [3.61, 10.43, 24.95], [1.81, 11.46, 26.69], [3.61, 10.42, 27.13], [1.81, 9.37, 29.04], [3.61, 10.45, 30.88], [1.78, 11.51, 31.37], [1.81, 13.56, 7.36], [0.0, 14.6, 7.9], [0.0, 12.51, 9.78], [3.61, 14.6, 11.67], [1.81, 13.55, 12.11], [3.61, 14.6, 13.85], [1.81, 13.55, 14.29], [0.0, 12.51, 16.19], [1.81, 13.55, 18.08], [3.61, 14.6, 18.53], [1.81, 13.55, 20.27], [3.61, 14.6, 20.72], [0.0, 12.51, 22.61], [3.61, 14.6, 24.5], [1.81, 13.55, 24.95], [0.0, 14.6, 26.67], [1.81, 13.55, 27.12], [3.61, 12.52, 29.0], [1.81, 13.58, 30.89], [0.02, 14.63, 31.35], [0.0, 16.69, 7.36], [1.81, 17.73, 7.9], [1.81, 15.64, 9.78], [1.8, 17.72, 11.67], [0.0, 16.68, 12.11], [1.81, 17.72, 13.85], [0.0, 16.68, 14.29], [1.81, 15.64, 16.19], [0.0, 16.68, 18.08], [1.81, 17.72, 18.53], [0.0, 16.68, 20.27], [1.81, 17.72, 20.72], [1.81, 15.64, 22.61], [1.81, 17.72, 24.5], [0.0, 16.68, 24.95], [1.81, 17.73, 26.68], [0.0, 16.68, 27.11], [1.81, 15.63, 28.96], [0.01, 16.67, 30.78], [1.8, 17.67, 31.34], [0.29, 5.18, 56.58], [0.29, 7.06, 55.42], [2.1, 5.19, 55.34], [2.1, 7.06, 54.19], [0.3, 5.18, 51.54], [0.3, 7.06, 50.39], [2.1, 5.18, 50.32], [2.1, 7.06, 49.16], [0.3, 5.18, 46.65], [0.3, 7.06, 45.49], [2.1, 5.18, 45.42], [2.1, 7.06, 44.27], [0.3, 5.18, 41.75], [0.3, 7.06, 40.6], [2.1, 5.18, 40.52], [2.1, 7.06, 39.37], [0.29, 5.21, 36.84], [0.29, 7.06, 35.66], [2.1, 5.21, 35.6], [2.09, 7.08, 34.47], [0.29, 1.43, 56.58], [0.29, 3.31, 55.42], [2.1, 1.43, 55.34], [2.1, 3.31, 54.19], [0.3, 1.43, 51.54], [0.3, 3.31, 50.39], [2.1, 1.43, 50.32], [2.1, 3.31, 49.16], [0.3, 1.43, 46.65], [0.3, 3.31, 45.49], [2.1, 1.43, 45.42], [2.1, 3.31, 44.27], [0.3, 1.43, 41.75], [0.3, 3.31, 40.6], [2.1, 1.43, 40.52], [2.1, 3.31, 39.37], [0.3, 1.45, 36.94], [0.3, 3.32, 35.77], [2.1, 1.47, 35.77], [2.1, 3.29, 34.52], [0.29, 16.45, 56.58], [0.29, 18.32, 55.42], [2.1, 16.45, 55.34], [2.1, 18.32, 54.19], [0.3, 16.44, 51.54], [0.3, 18.32, 50.39], [2.1, 16.44, 50.32], [2.1, 18.32, 49.16], [0.3, 16.44, 46.65], [0.3, 18.32, 45.49], [2.1, 16.44, 45.42], [2.1, 18.32, 44.27], [0.3, 16.44, 41.75], [0.3, 18.32, 40.6], [2.1, 16.44, 40.52], [2.1, 18.32, 39.37], [0.29, 16.43, 36.67], [0.3, 18.37, 35.69], [2.1, 16.45, 35.38], [2.11, 18.48, 34.46], [0.29, 12.69, 56.58], [0.29, 14.57, 55.42], [2.1, 12.69, 55.34], [2.1, 14.57, 54.19], [0.3, 12.69, 51.54], [0.3, 14.57, 50.39], [2.1, 12.69, 50.32], [2.1, 14.57, 49.16], [0.3, 12.69, 46.65], [0.3, 14.57, 45.49], [2.1, 12.69, 45.42], [2.1, 14.57, 44.27], [0.3, 12.69, 41.75], [0.3, 14.57, 40.6], [2.1, 12.69, 40.52], [2.1, 14.57, 39.37], [0.3, 12.7, 36.84], [0.28, 14.53, 35.57], [2.11, 12.65, 35.61], [2.08, 14.47, 34.36], [0.29, 8.94, 56.58], [0.29, 10.82, 55.42], [2.1, 8.94, 55.34], [2.1, 10.82, 54.19], [0.3, 8.93, 51.54], [0.3, 10.81, 50.39], [2.1, 8.94, 50.32], [2.1, 10.81, 49.16], [0.3, 8.93, 46.65], [0.3, 10.81, 45.49], [2.1, 8.94, 45.42], [2.1, 10.81, 44.27], [0.3, 8.93, 41.75], [0.3, 10.81, 40.6], [2.1, 8.94, 40.52], [2.1, 10.81, 39.37], [0.3, 8.89, 36.92], [0.32, 10.77, 35.8], [2.11, 8.88, 35.71], [2.14, 10.73, 34.54]], "largest_force_eV_per_A": 0.028}, "notes_on_the_results": {"warnings": ["r²SCAN all but closes SnO's gap, so its edges are less sure."]}, "run_times": ["structure search with the learned potential PET-MAD and D3 (220 atoms): 577 s on 16 vCPUs (AMD EPYC).", "r²SCAN+rVV10 potentials and edges of a bulk crystal in our DFT code, 2 runs (4 to 10 atoms): 7 to 8 s each on 16 vCPUs (AMD EPYC, Intel Xeon).", "HSE06 band edges of a bulk crystal in our DFT code, 2 runs (4 to 10 atoms): 8 to 9 s each on 16 vCPUs (AMD EPYC).", "r²SCAN+rVV10 relaxation of a slab in our DFT code (220 atoms): 561 s on 60 vCPUs (AMD EPYC).", "r²SCAN+rVV10 single point of a slab in our DFT code (220 atoms): 538 s on 60 vCPUs (Intel Xeon).", "r²SCAN+rVV10 relaxation of a slab in our DFT code, 2 runs (100 to 120 atoms): 165 to 265 s each on 16 vCPUs (AMD EPYC).", "r²SCAN+rVV10 single point of a slab in our DFT code, 2 runs (100 to 120 atoms): 79 to 83 s each on 16 vCPUs (AMD EPYC)."]}